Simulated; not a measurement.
{"material": "P2₁/c As₂S₃(010) on Fm-3m SrSe(100)", "family": "junctions of semiconductors and insulators", "design": {"substrate": "SrSe", "film": "As2S3", "fit": 1}, "method": "One abrupt interface between two stoichiometric slabs in vacuum, at 0 K, with the film strained to the substrate. Indices are on the axes of each space group's standard setting. Each crystal was relaxed beforehand in r²SCAN+rVV10 in VASP. The learned potential PET-MAD ranked its faces and endings, and with D3 chose the arrangement, and but for magnetic metals and some other magnets set the film's thinning and inner displacements and each slab's far face, which DFT holds as they are. r²SCAN+rVV10 in our DFT code (PAW, 480 eV, dipole correction) relaxed up to 6 Å on each side of the interface, and the same atoms of each slab alone, for up to three pairs of endings. The values are those of the pair with the highest work of separation less the cost of its two cuts, which is the potential's less what the bare slabs gain in DFT. Band edges are those of the unstrained bulk crystals in HSE06, plus any spin–orbit shift from r²SCAN in VASP, lined up by the atoms' potentials in each slab's middle, and followed to the interface along any field there.", "check_against_measurements": {"summary": "The valence offsets were compared with published measurements on 103 pairs, whatever face was measured, and the conduction offsets on 40, many of them derived from measured gaps. They were 0.91 and 0.93 eV off (root mean square). Half of the valence offsets were within 0.38 eV, but 19 missed by over 1 eV, and the worst by 3.9 eV. Sorted afterwards, those with a face that is said to be made neutral by a partly filled plane, or with a warning of a field, did no better than predicting no change, and those with a gap of over 6 eV were about 1.2 eV off. The work and the dipole are unchecked. About a fifth of the library was added after this comparison: most of its magnets, ordered alloys and semimetals, every crystal of over 24 atoms, and those with Pr, Nd or a noble gas.", "properties": {"valence offset": {"bar": "missed, with a mean error in a change of 0.92 eV, against a bar of 0.35 and 1.76 for predicting no change", "least_change_taken_as_resolved": "0.95 eV"}, "conduction offset": {"bar": "missed, with a mean error in a change of 0.70 eV, against a bar of 0.35 and 1.42 for predicting no change", "least_change_taken_as_resolved": "0.95 eV"}}}, "known_limit": "Our DFT code often warns that a k-mesh, which is shifted off Γ, lacks the crystal's symmetry. For 107 bulk crystals with that warning, the HSE06 gaps were within 0.1 eV of VASP's. Its effect on the slabs is untested.", "warnings": ["Nothing tests how far the two crystals would react in time, or whether this interface could be grown. Other faces, endings or oxygen contents can give very different values."], "caution": "Some of these results are doubtful; see the notes after them.", "substrate": {"formula": "SrSe", "space_group": "Fm-3m", "lattice_lengths_A": [6.251, 6.251, 6.251], "face": "(100)", "cells_in_the_ending": 1, "outer_planes_before_relaxing": "SrSe, SrSe at 3.1 Å", "on_the_relaxed_bare_face": "each element's outermost atom lies at a depth of 0.0 Å for Se and 0.1 Å for Sr", "hse06_gap_eV": 2.94, "r2scan_rvv10_gap_without_spin_orbit_coupling_eV": 2.6, "spin_orbit_coupling_included": true, "bare_ionisation_energy_eV": 4.92, "bare_electron_affinity_eV": 1.98}, "film": {"formula": "As2S3", "space_group": "P2_1/c", "lattice_lengths_A": [4.258, 9.609, 12.206], "face": "(010)", "cells_in_the_ending": 1, "outer_planes_before_relaxing": "S₂, As₂S at 0.9 Å, As₂S at 2.0 Å, S₂ at 2.7 Å", "on_the_relaxed_bare_face": "each element's outermost atom lies at a depth of 0.0 Å for S and 0.6 Å for As", "note": "The lattice lengths are the unstrained crystal's, and the bare levels the strained film's.", "hse06_gap_eV": 2.7, "r2scan_rvv10_gap_without_spin_orbit_coupling_eV": 2.06, "spin_orbit_coupling_included": true, "bare_ionisation_energy_eV": 6.27, "bare_electron_affinity_eV": 3.56}, "fit": "2 cells of As₂S₃(010) on 5 of SrSe(100), with [100] along [011], in 97.7 Å² and 140 atoms; the film is strained by +3.8% and −3.7% in the plane and +0.5% along its normal", "values": {"valence_offset_eV": -0.83, "conduction_offset_eV": -1.07, "work_of_separation_J_per_m2": 0.42, "shortest_distance_across_A": 3.05, "interface_dipole_eV": 0.52, "alignment": "staggered (type II), with the lower conduction edge in As₂S₃ and the higher valence edge in SrSe"}, "standard_errors": {}, "definitions": {"valence_offset_eV": "The film's valence edge less the substrate's.", "conduction_offset_eV": "The film's conduction edge less the substrate's.", "work_of_separation_J_per_m2": "The energy to part the interface into two relaxed slabs, with the film still strained.", "shortest_distance_across_A": "The shortest distance between an atom of the substrate and one of the film.", "interface_dipole_eV": "How far joining raises the film's levels against the substrate's, from where a common vacuum level puts them."}, "search": ["the learned potential PET-MAD, with D3's dispersion, relaxed 32 placings, and has a work of separation of 0.46 J/m² for this one", "SrSe ends, before relaxing and in one cell of its face, in SrSe, SrSe at 3.1 Å", "As₂S₃ ends, before relaxing and in one cell of its face, in S₂, As₂S at 0.9 Å, As₂S at 2.0 Å, S₂ at 2.7 Å"], "other_endings": [], "bonding": "shortest distance across 3.05 Å (As–Se, the film's atom first); contacts within 1.17 times their covalent radii and 0.7 Å of both atoms' shortest: S–Sr 5.1 per nm² at 3.13–3.41 Å", "structure": {"cell_A": [[4.42, 0.0, 0.0], [0.0, 22.101, 0.0], [0.0, 0.0, 50.4]], "symbols": "Sr Se Sr Se Sr Se Sr Se Sr Se Sr Se Sr Se Sr Se Sr Se Sr Se Sr Se Sr Se Sr Se Sr Se Sr Se Sr Se Sr Se Sr Se Sr Se Sr Se Sr Se Sr Se Sr Se Sr Se Sr Se Sr Se Sr Se Sr Se Sr Se Sr Se S S As As S S As As S S S S As As S S As As S S S S As As S S As As S S S S As As S S As As S S S S As As S S As As S S S S As As S S As As S S S S As As S S As As S S S S As As S S As As S S", "substrate_atoms": 60, "positions_from_the_learned_potential_A": [[2.21, 2.21, 7.34], [0.0, 0.0, 7.26], [0.0, 0.0, 10.38], [2.21, 2.21, 10.4], [2.21, 2.21, 13.51], [0.0, 0.0, 13.51], [0.0, 0.0, 16.64], [2.21, 2.21, 16.64], [2.21, 2.21, 19.77], [4.42, 22.1, 19.75], [4.39, 22.09, 22.89], [2.19, 2.19, 22.84], [2.21, 6.63, 7.34], [0.0, 4.42, 7.26], [0.0, 4.43, 10.38], [2.21, 6.63, 10.4], [2.21, 6.63, 13.51], [0.0, 4.42, 13.51], [0.0, 4.42, 16.64], [2.21, 6.63, 16.64], [2.21, 6.63, 19.77], [4.42, 4.41, 19.75], [4.41, 4.47, 22.92], [2.19, 6.63, 22.8], [2.21, 11.05, 7.34], [0.0, 8.84, 7.26], [0.0, 8.85, 10.38], [2.21, 11.05, 10.4], [2.21, 11.05, 13.51], [0.0, 8.84, 13.51], [0.0, 8.84, 16.64], [2.21, 11.05, 16.64], [2.22, 11.05, 19.81], [0.01, 8.85, 19.75], [0.03, 8.82, 22.89], [2.25, 11.05, 22.93], [2.21, 15.47, 7.34], [0.0, 13.27, 7.26], [0.0, 13.27, 10.38], [2.21, 15.47, 10.4], [2.21, 15.47, 13.51], [0.0, 13.26, 13.51], [0.0, 13.26, 16.64], [2.21, 15.47, 16.64], [2.21, 15.46, 19.77], [0.01, 13.25, 19.75], [0.03, 13.27, 22.9], [2.2, 15.46, 22.81], [2.21, 19.89, 7.34], [0.0, 17.69, 7.26], [0.0, 17.69, 10.38], [2.21, 19.89, 10.4], [2.21, 19.89, 13.51], [0.0, 17.68, 13.51], [0.0, 17.68, 16.64], [2.21, 19.89, 16.64], [2.21, 19.88, 19.76], [4.42, 17.68, 19.74], [4.42, 17.62, 22.9], [2.2, 19.89, 22.81], [4.28, 0.49, 43.14], [4.29, 5.2, 43.03], [1.38, 21.01, 42.57], [1.4, 6.77, 42.45], [2.27, 2.85, 42.03], [0.06, 8.38, 41.57], [3.61, 1.25, 41.12], [3.59, 4.41, 41.04], [2.07, 21.78, 40.57], [2.06, 6.0, 40.43], [1.78, 2.51, 38.28], [1.79, 8.66, 38.07], [0.26, 4.05, 37.57], [0.25, 7.15, 37.41], [3.78, 0.03, 37.26], [1.56, 5.56, 36.45], [2.46, 1.62, 36.3], [2.47, 9.58, 36.14], [4.0, 3.13, 35.64], [3.99, 8.03, 35.43], [4.11, 0.37, 33.45], [4.1, 5.28, 33.24], [1.2, 20.92, 32.73], [1.22, 6.78, 32.58], [2.11, 2.84, 32.44], [4.32, 8.37, 31.61], [3.43, 1.25, 31.48], [3.4, 4.34, 31.32], [1.88, 21.86, 30.81], [1.89, 5.89, 30.6], [1.6, 2.15, 28.19], [1.58, 8.7, 28.34], [0.09, 3.81, 27.86], [0.06, 7.1, 27.88], [3.58, 22.08, 26.23], [1.37, 5.47, 26.94], [2.12, 1.73, 25.96], [2.2, 9.39, 26.29], [3.74, 3.32, 25.75], [3.73, 7.77, 25.83], [4.28, 11.54, 43.14], [4.29, 16.25, 43.03], [1.38, 9.96, 42.57], [1.4, 17.82, 42.45], [2.27, 13.9, 42.03], [0.06, 19.43, 41.57], [3.61, 12.3, 41.12], [3.59, 15.46, 41.04], [2.07, 10.73, 40.57], [2.06, 17.05, 40.43], [1.78, 13.56, 38.28], [1.79, 19.71, 38.07], [0.26, 15.1, 37.57], [0.25, 18.2, 37.41], [3.78, 11.08, 37.26], [1.56, 16.61, 36.45], [2.46, 12.67, 36.3], [2.47, 20.63, 36.14], [4.0, 14.18, 35.64], [3.99, 19.08, 35.43], [4.11, 11.42, 33.45], [4.1, 16.33, 33.24], [1.2, 9.87, 32.73], [1.22, 17.83, 32.58], [2.11, 13.89, 32.44], [4.32, 19.42, 31.61], [3.43, 12.31, 31.48], [3.4, 15.39, 31.32], [1.88, 10.8, 30.81], [1.89, 16.94, 30.6], [1.57, 13.39, 28.42], [1.6, 19.93, 28.13], [0.06, 15.0, 27.91], [0.07, 18.28, 27.85], [3.55, 11.03, 27.13], [1.36, 16.6, 26.95], [2.2, 12.68, 26.36], [2.1, 20.33, 25.92], [3.72, 14.3, 25.87], [3.71, 18.73, 25.73]], "relaxed_positions_A": [[2.21, 2.21, 7.34], [0.0, 0.0, 7.26], [0.0, 0.0, 10.38], [2.21, 2.21, 10.4], [2.21, 2.21, 13.51], [0.0, 0.0, 13.51], [0.0, 0.0, 16.64], [2.21, 2.21, 16.64], [2.22, 2.21, 19.76], [4.42, 22.1, 19.78], [4.4, 22.08, 22.9], [2.21, 2.19, 22.88], [2.21, 6.63, 7.34], [0.0, 4.42, 7.26], [0.0, 4.43, 10.38], [2.21, 6.63, 10.4], [2.21, 6.63, 13.51], [0.0, 4.42, 13.51], [0.0, 4.42, 16.64], [2.21, 6.63, 16.64], [2.22, 6.63, 19.76], [4.43, 4.4, 19.77], [4.42, 4.5, 22.89], [2.21, 6.64, 22.81], [2.21, 11.05, 7.34], [0.0, 8.84, 7.26], [0.0, 8.85, 10.38], [2.21, 11.05, 10.4], [2.21, 11.05, 13.51], [0.0, 8.84, 13.51], [0.0, 8.84, 16.64], [2.21, 11.05, 16.64], [2.23, 11.05, 19.79], [0.01, 8.85, 19.76], [0.05, 8.83, 22.87], [2.28, 11.05, 22.98], [2.21, 15.47, 7.34], [0.0, 13.27, 7.26], [0.0, 13.27, 10.38], [2.21, 15.47, 10.4], [2.21, 15.47, 13.51], [0.0, 13.26, 13.51], [0.0, 13.26, 16.64], [2.21, 15.47, 16.64], [2.22, 15.46, 19.76], [0.02, 13.24, 19.76], [0.05, 13.27, 22.87], [2.21, 15.45, 22.81], [2.21, 19.89, 7.34], [0.0, 17.69, 7.26], [0.0, 17.69, 10.38], [2.21, 19.89, 10.4], [2.21, 19.89, 13.51], [0.0, 17.68, 13.51], [0.0, 17.68, 16.64], [2.21, 19.89, 16.64], [2.22, 19.88, 19.74], [4.43, 17.69, 19.75], [4.43, 17.6, 22.87], [2.21, 19.89, 22.83], [4.19, 0.53, 43.11], [4.2, 5.24, 43.0], [1.29, 21.05, 42.54], [1.31, 6.81, 42.42], [2.18, 2.9, 41.99], [-0.03, 8.42, 41.53], [3.52, 1.29, 41.09], [3.5, 4.45, 41.01], [1.99, 21.82, 40.54], [1.97, 6.04, 40.4], [1.69, 2.55, 38.25], [1.7, 8.7, 38.04], [0.18, 4.09, 37.54], [0.16, 7.19, 37.38], [3.69, 0.07, 37.23], [1.48, 5.6, 36.42], [2.37, 1.67, 36.27], [2.39, 9.62, 36.11], [3.92, 3.17, 35.61], [3.9, 8.07, 35.4], [4.03, 0.41, 33.42], [4.01, 5.32, 33.21], [1.11, 20.96, 32.7], [1.14, 6.82, 32.55], [2.02, 2.88, 32.41], [4.24, 8.41, 31.58], [3.35, 1.3, 31.45], [3.32, 4.39, 31.29], [1.8, 21.9, 30.78], [1.81, 5.93, 30.57], [1.59, 2.17, 28.18], [1.53, 8.7, 28.32], [0.08, 3.8, 27.85], [0.03, 7.09, 27.86], [3.58, 22.08, 26.2], [1.35, 5.47, 26.92], [2.12, 1.74, 25.9], [2.16, 9.38, 26.26], [3.73, 3.33, 25.72], [3.68, 7.75, 25.8], [4.19, 11.58, 43.11], [4.2, 16.3, 43.0], [1.29, 10.0, 42.54], [1.31, 17.86, 42.42], [2.18, 13.95, 41.99], [-0.03, 19.47, 41.53], [3.52, 12.34, 41.09], [3.5, 15.5, 41.01], [1.99, 10.77, 40.54], [1.97, 17.09, 40.4], [1.69, 13.6, 38.25], [1.7, 19.75, 38.04], [0.18, 15.14, 37.54], [0.16, 18.24, 37.38], [3.69, 11.12, 37.23], [1.48, 16.65, 36.42], [2.37, 12.72, 36.27], [2.39, 20.67, 36.11], [3.92, 14.22, 35.61], [3.9, 19.13, 35.4], [4.03, 11.46, 33.42], [4.01, 16.37, 33.21], [1.11, 9.91, 32.7], [1.14, 17.87, 32.55], [2.02, 13.93, 32.41], [4.24, 19.46, 31.58], [3.35, 12.35, 31.45], [3.32, 15.44, 31.29], [1.8, 10.85, 30.78], [1.81, 16.98, 30.57], [1.53, 13.39, 28.41], [1.58, 19.91, 28.11], [0.04, 15.01, 27.88], [0.06, 18.29, 27.82], [3.51, 11.03, 27.13], [1.35, 16.6, 26.92], [2.16, 12.68, 26.33], [2.1, 20.33, 25.87], [3.68, 14.31, 25.85], [3.71, 18.73, 25.69]], "largest_force_eV_per_A": 0.048}, "notes_on_the_results": {"warnings": ["The joined cell has rearranged, moving an atom of S in As₂S₃ by 1.4 Å, and another search could end elsewhere."]}, "run_times": ["structure search with the learned potential PET-MAD and D3 (140 atoms): 305 s on 16 vCPUs (AMD EPYC).", "r²SCAN+rVV10 potentials and edges of a bulk crystal in our DFT code, 2 runs (2 to 20 atoms): 7 to 8 s each on 16 vCPUs (AMD EPYC, Intel Xeon).", "HSE06 band edges of a bulk crystal in our DFT code, 2 runs (2 to 20 atoms): 6 to 20 s each on 16 vCPUs (AMD EPYC).", "r²SCAN+rVV10 relaxation of a slab in our DFT code, 3 runs (60 to 140 atoms): 67 to 798 s each on 16 vCPUs (AMD EPYC, Intel Xeon).", "r²SCAN+rVV10 single point of a slab in our DFT code, 3 runs (60 to 140 atoms): 47 to 265 s each on 16 vCPUs (AMD EPYC, Intel Xeon)."]}